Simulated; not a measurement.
{"material": "Pm-3m YZn(111) on P6₃/mmc WSe₂(0001)", "family": "metals on semiconductors and insulators", "design": {"substrate": "WSe2", "film": "YZn", "fit": 1}, "method": "One abrupt interface between two stoichiometric slabs in vacuum, at 0 K, with the film strained to the substrate. Indices are on the axes of each space group's standard setting. Each crystal was relaxed beforehand in r²SCAN+rVV10 in VASP. The learned potential PET-MAD ranked its faces and endings, and with D3 chose the arrangement, and but for magnetic metals and some other magnets set the film's thinning and inner displacements and each slab's far face, which DFT holds as they are. r²SCAN+rVV10 in our DFT code (PAW, 480 eV, dipole correction) relaxed up to 6 Å on each side of the interface, and the same atoms of each slab alone, for up to three pairs of endings. The values are those of the pair with the highest work of separation less the cost of its two cuts, which is the potential's less what the bare slabs gain in DFT. Band edges are those of the unstrained bulk crystals in HSE06, plus any spin–orbit shift from r²SCAN in VASP, lined up by the atoms' potentials in each slab's middle, and followed to the interface along any field there.", "check_against_measurements": {"summary": "The barriers were compared with published measurements on 249 pairs, whatever face was measured and with a pair's two barriers related by its measured gap, and were 0.45 eV off for electrons and 0.53 for holes (root mean square), with the largest misses on wide gaps. Their differences between two substrates under one metal beat predicting none, though for electrons only narrowly without the gaps of over 5 eV, but those between two metals on one substrate didn't: they were 0.44 eV off against 0.38, though 70% of those measured at 0.2 eV or more had the right sign. The works were compared with those of 62 pairs, mostly from liquid drops on ceramics or glass and then raised by 28% (the median by which the solid metals' calculated surface energies exceed their liquids' measured surface tensions), and were 0.76 J/m² too high on average, most of all on nitrides, SiC and diamond, and their differences were worse than predicting none (1.04 against 0.54 J/m²). The dipole is unchecked. Where two metals' barriers were calculated to differ by 0.65 eV or more, the measured difference was typically a third of that, so a ranking of metals is the calculation's, and may not hold in real contacts. The 25 electron barriers that were calculated at 0.6 eV or less, with 1.5 eV or more for holes, were 0.5 eV too low on average. About a fifth of the library was added after this comparison: most of its magnets, ordered alloys and semimetals, every crystal of over 24 atoms, and those with Pr, Nd or a noble gas. Eleven electron barriers with those metals, seven of them Cr's, were then 0.77 eV off, or 0.43 without Cr on BN, which was 2.2 eV too low. Three more were stopped unfinished.", "properties": {"electron barrier": {"bar": "missed, with an error in a change of substrate of 0.63 eV, against a bar of 0.40 and 1.31 for predicting no change", "least_change_taken_as_resolved": "0.65 eV"}, "hole barrier": {"bar": "missed, with an error in a change of substrate of 0.80 eV, against a bar of 0.40 and 1.71 for predicting no change", "least_change_taken_as_resolved": "0.8 eV"}}, "failed": {"a barrier's change between two metals on one substrate": "an error of 0.44 eV, against a bar of 0.40 and 0.38 for predicting no change", "work of separation": "an error in a change of 1.04 J/m², against a bar of 0.45 and 0.54 for predicting no change"}}, "known_limit": "Against measurements of liquid metals on crystals with a gap, this method's works of separation did worse than predicting no change. They are those of ideal, clean faces, and can be many times the measured ones, above all on diamond, SiC and nitrides.", "warnings": ["Nothing tests how far the two crystals would react in time, or whether this interface could be grown. Other faces, endings or oxygen contents can give very different values."], "substrate": {"formula": "WSe2", "space_group": "P6_3/mmc", "lattice_lengths_A": [3.299, 3.299, 13.083], "face": "(0001)", "cells_in_the_ending": 1, "outer_planes_before_relaxing": "Se, W at 1.7 Å", "on_the_relaxed_bare_face": "each element's outermost atom lies at a depth of 0.0 Å for Se and 1.7 Å for W", "hse06_gap_eV": 1.42, "r2scan_rvv10_gap_without_spin_orbit_coupling_eV": 1.12, "spin_orbit_coupling_included": true, "bare_ionisation_energy_eV": 5.12, "bare_electron_affinity_eV": 3.7}, "film": {"formula": "YZn", "space_group": "Pm-3m", "lattice_lengths_A": [3.553, 3.553, 3.553], "face": "(111)", "cells_in_the_ending": 1, "outer_planes_before_relaxing": "Y, Zn at 1.0 Å, Y at 2.1 Å", "on_the_relaxed_bare_face": "each element's outermost atom lies at a depth of 0.0 Å for Y and 0.9 Å for Zn", "note": "The lattice lengths are the unstrained crystal's, and the bare levels the strained film's.", "bare_work_function_eV": 2.58}, "fit": "3 cells of YZn(111) on 7 of WSe₂(0001), with [11-2] along [5-4-10], in 66.0 Å² and 120 atoms; the film is strained by +0.3% and +0.3% in the plane and −0.1% along its normal", "values": {"electron_barrier_eV": 0.38, "hole_barrier_eV": 1.04, "work_of_separation_J_per_m2": 0.9, "shortest_distance_across_A": 2.84, "interface_dipole_eV": -1.5}, "standard_errors": {}, "definitions": {"electron_barrier_eV": "The substrate's conduction edge less the Fermi level.", "hole_barrier_eV": "The Fermi level less the substrate's valence edge.", "work_of_separation_J_per_m2": "The energy to part the interface into two relaxed slabs, with the film still strained.", "shortest_distance_across_A": "The shortest distance between an atom of the substrate and one of the film.", "interface_dipole_eV": "How far joining raises the film's levels against the substrate's, from where a common vacuum level puts them."}, "search": ["the learned potential PET-MAD, with D3's dispersion, relaxed 32 placings of 2 pairs of endings, and has a work of separation of 1.20 J/m² for this one", "WSe₂ ends, before relaxing and in one cell of its face, in Se, W at 1.7 Å", "YZn ends, before relaxing and in one cell of its face, in Y, Zn at 1.0 Å, Y at 2.1 Å"], "other_endings": ["in the same DFT with YZn ending in Zn, Y at 1.0 Å, Zn at 2.1 Å, which ranks 0.06 J/m² behind: electron barrier 0.38 eV, hole barrier 1.04 eV, dipole −0.34 eV and work of separation 0.84 J/m², with a bare work function of 3.74 eV for YZn and Zn–Se nearest across (its joined cell's furthest atom, of Y, moved 0.66 Å)"], "bonding": "shortest distance across 2.84 Å (Y–Se, the film's atom first); contacts within 1.17 times their covalent radii and 0.7 Å of both atoms' shortest: Y–Se 13.6 per nm² at 2.84–3.41 Å", "structure": {"cell_A": [[-1.65, 8.572, 0.0], [-6.599, -5.715, 0.0], [0.0, 0.0, 50.4]], "symbols": "Se W Se Se W Se Se W Se Se W Se Se W Se Se W Se Se W Se Se W Se Se W Se Se W Se Se W Se Se W Se Se W Se Se W Se Se W Se Se W Se Se W Se Se W Se Se W Se Se W Se Se W Se Se W Se Se W Se Se W Se Se W Se Se W Se Se W Se Se W Se Zn Y Zn Y Zn Y Zn Y Zn Y Zn Y Zn Y Zn Y Zn Y Zn Y Zn Y Zn Y Zn Y Zn Y Zn Y Zn Y Zn Y Zn Y", "substrate_atoms": 84, "positions_from_the_learned_potential_A": [[-3.29, -1.91, 7.0], [-4.95, -0.96, 8.67], [-3.3, -1.91, 10.33], [-4.95, -0.95, 13.64], [-3.3, -1.9, 15.31], [-4.95, -0.95, 16.98], [-3.3, -1.9, 20.19], [-4.95, -0.95, 21.85], [-3.3, -1.9, 23.52], [-4.97, -0.94, 26.79], [-3.3, -1.9, 28.44], [-4.91, -0.92, 30.09], [-4.94, 0.95, 7.0], [-6.59, 1.9, 8.67], [-4.95, 0.95, 10.33], [-6.6, 1.9, 13.64], [-4.95, 0.95, 15.31], [-6.6, 1.9, 16.98], [-4.95, 0.95, 20.19], [-6.6, 1.9, 21.85], [-4.95, 0.95, 23.52], [-6.6, 1.91, 26.77], [-4.96, 0.98, 28.46], [-6.6, 1.91, 30.16], [-1.64, 0.95, 7.0], [-3.3, 1.9, 8.67], [-1.65, 0.95, 10.33], [-3.3, 1.9, 13.64], [-1.65, 0.95, 15.31], [-3.3, 1.9, 16.98], [-1.65, 0.95, 20.19], [-3.3, 1.9, 21.85], [-1.65, 0.95, 23.52], [-3.28, 1.91, 26.81], [-1.63, 0.97, 28.48], [-3.31, 1.88, 30.17], [-3.29, 3.8, 7.0], [-4.95, 4.76, 8.67], [-3.3, 3.8, 10.33], [-4.95, 4.76, 13.64], [-3.3, 3.81, 15.31], [-4.95, 4.76, 16.98], [-3.3, 3.81, 20.19], [-4.95, 4.76, 21.85], [-3.3, 3.81, 23.52], [-4.94, 4.75, 26.79], [-3.29, 3.8, 28.48], [-4.99, 4.78, 30.09], [-6.59, 3.8, 7.0], [-6.59, -3.82, 8.67], [-6.59, 3.8, 10.33], [-6.6, -3.81, 13.64], [-6.6, 3.81, 15.31], [-6.6, -3.81, 16.98], [-6.6, 3.81, 20.19], [-6.6, -3.81, 21.85], [-6.6, 3.81, 23.52], [-6.6, -3.8, 26.8], [-6.61, 3.79, 28.46], [-6.56, -3.8, 30.17], [-6.59, -1.91, 7.0], [-1.65, 4.76, 8.67], [-6.59, -1.91, 10.33], [-1.65, 4.76, 13.64], [-6.6, -1.9, 15.31], [-1.65, 4.76, 16.98], [-6.6, -1.9, 20.19], [-1.65, 4.76, 21.85], [-6.6, -1.9, 23.52], [-1.65, 4.75, 26.81], [-6.61, -1.9, 28.48], [-1.66, 4.79, 30.17], [-1.64, 6.66, 7.0], [-1.65, -0.96, 8.67], [-1.65, 6.66, 10.33], [-1.65, -0.95, 13.64], [-1.65, 6.67, 15.31], [-1.65, -0.95, 16.98], [-1.65, 6.67, 20.19], [-1.65, -0.95, 21.85], [-1.65, 6.67, 23.52], [-1.63, -0.94, 26.79], [-1.62, 6.67, 28.46], [-1.64, -1.0, 30.09], [-1.64, 2.86, 43.4], [-3.84, 0.95, 42.74], [-4.39, 3.81, 41.83], [-1.64, 2.86, 40.65], [-3.84, 0.96, 39.66], [-4.39, 3.81, 38.64], [-1.64, 2.86, 37.72], [-3.84, 0.95, 36.65], [-4.48, 3.83, 35.45], [-1.64, 2.86, 34.81], [-3.91, 0.91, 33.72], [-3.79, 3.69, 32.39], [-3.29, -1.9, 43.4], [-5.49, -3.81, 42.74], [-6.04, -0.96, 41.83], [-3.29, -1.91, 40.65], [-5.49, -3.81, 39.66], [-6.04, -0.95, 38.64], [-3.3, -1.9, 37.56], [-5.49, -3.81, 36.65], [-5.98, -0.87, 35.46], [-3.29, -1.9, 34.47], [-5.42, -3.84, 33.72], [-6.46, -1.4, 32.39], [-6.59, 1.91, 43.4], [-2.19, 5.71, 42.74], [-1.09, -0.0, 41.83], [-6.59, 1.9, 40.65], [-2.19, 5.72, 39.66], [-1.09, 0.0, 38.64], [-6.59, 1.9, 37.53], [-2.2, 5.72, 36.65], [-1.05, -0.09, 35.45], [-6.59, 1.91, 34.42], [-2.2, 5.81, 33.72], [-1.28, 0.59, 32.38]], "relaxed_positions_A": [[-3.29, -1.91, 7.0], [-4.95, -0.96, 8.67], [-3.3, -1.91, 10.33], [-4.95, -0.95, 13.64], [-3.3, -1.9, 15.31], [-4.95, -0.95, 16.98], [-3.3, -1.9, 20.19], [-4.95, -0.95, 21.85], [-3.3, -1.9, 23.52], [-4.96, -0.94, 26.77], [-3.3, -1.91, 28.41], [-4.91, -0.91, 30.08], [-4.94, 0.95, 7.0], [-6.59, 1.9, 8.67], [-4.95, 0.95, 10.33], [-6.6, 1.9, 13.64], [-4.95, 0.95, 15.31], [-6.6, 1.9, 16.98], [-4.95, 0.95, 20.19], [-6.6, 1.9, 21.85], [-4.95, 0.95, 23.52], [-6.6, 1.9, 26.71], [-4.99, 1.0, 28.43], [-6.6, 1.9, 30.21], [-1.64, 0.95, 7.0], [-3.3, 1.9, 8.67], [-1.65, 0.95, 10.33], [-3.3, 1.9, 13.64], [-1.65, 0.95, 15.31], [-3.3, 1.9, 16.98], [-1.65, 0.95, 20.19], [-3.3, 1.9, 21.85], [-1.65, 0.95, 23.52], [-3.29, 1.9, 26.77], [-1.64, 0.97, 28.44], [-3.31, 1.88, 30.17], [-3.29, 3.8, 7.0], [-4.95, 4.76, 8.67], [-3.3, 3.8, 10.33], [-4.95, 4.76, 13.64], [-3.3, 3.81, 15.31], [-4.95, 4.76, 16.98], [-3.3, 3.81, 20.19], [-4.95, 4.76, 21.85], [-3.3, 3.81, 23.52], [-4.96, 4.74, 26.77], [-3.3, 3.78, 28.44], [-5.0, 4.77, 30.08], [-6.59, 3.8, 7.0], [-6.59, -3.82, 8.67], [-6.59, 3.8, 10.33], [-6.6, -3.81, 13.64], [-6.6, 3.81, 15.31], [-6.6, -3.81, 16.98], [-6.6, 3.81, 20.19], [-6.6, -3.81, 21.85], [-6.6, 3.81, 23.52], [-6.59, -3.81, 26.78], [-6.61, 3.73, 28.43], [-6.57, -3.81, 30.16], [-6.59, -1.91, 7.0], [-1.65, 4.76, 8.67], [-6.59, -1.91, 10.33], [-1.65, 4.76, 13.64], [-6.6, -1.9, 15.31], [-1.65, 4.76, 16.98], [-6.6, -1.9, 20.19], [-1.65, 4.76, 21.85], [-6.6, -1.9, 23.52], [-1.66, 4.76, 26.78], [-6.62, -1.9, 28.44], [-1.67, 4.78, 30.16], [-1.64, 6.66, 7.0], [-1.65, -0.96, 8.67], [-1.65, 6.66, 10.33], [-1.65, -0.95, 13.64], [-1.65, 6.67, 15.31], [-1.65, -0.95, 16.98], [-1.65, 6.67, 20.19], [-1.65, -0.95, 21.85], [-1.65, 6.67, 23.52], [-1.63, -0.95, 26.78], [-1.58, 6.67, 28.43], [-1.63, -1.01, 30.08], [-1.64, 2.86, 43.4], [-3.84, 0.96, 42.74], [-4.39, 3.81, 41.83], [-1.64, 2.86, 40.66], [-3.84, 0.96, 39.67], [-4.39, 3.82, 38.65], [-1.64, 2.87, 37.73], [-3.83, 0.95, 36.67], [-4.47, 3.83, 35.54], [-1.62, 2.85, 34.84], [-3.95, 0.89, 33.67], [-3.87, 3.69, 32.46], [-3.29, -1.9, 43.4], [-5.49, -3.81, 42.74], [-6.04, -0.95, 41.83], [-3.29, -1.9, 40.66], [-5.49, -3.8, 39.67], [-6.04, -0.95, 38.65], [-3.29, -1.89, 37.58], [-5.47, -3.81, 36.65], [-5.98, -0.86, 35.52], [-3.29, -1.89, 34.52], [-5.39, -3.84, 33.66], [-6.43, -1.3, 32.46], [-6.58, 1.91, 43.4], [-2.19, 5.72, 42.74], [-1.09, 0.0, 41.83], [-6.59, 1.91, 40.66], [-2.19, 5.72, 39.67], [-1.09, 0.01, 38.65], [-6.6, 1.91, 37.55], [-2.18, 5.71, 36.66], [-1.06, -0.1, 35.52], [-6.59, 1.91, 34.47], [-2.22, 5.86, 33.68], [-1.25, 0.52, 32.45]], "largest_force_eV_per_A": 0.035}, "run_times": ["structure search with the learned potential PET-MAD and D3 (120 atoms): 215 s on 16 vCPUs (AMD EPYC).", "r²SCAN+rVV10 potentials and edges of a bulk crystal in our DFT code (6 atoms): 6 s on 16 vCPUs (AMD EPYC).", "HSE06 band edges of a bulk crystal in our DFT code (6 atoms): 15 s on 16 vCPUs (AMD EPYC).", "r²SCAN+rVV10 relaxation of a slab in our DFT code, 5 runs (36 to 120 atoms): 27 to 251 s each on 16 vCPUs (AMD EPYC, Intel Xeon).", "r²SCAN+rVV10 single point of a slab in our DFT code, 5 runs (36 to 120 atoms): 23 to 630 s each on 16 vCPUs (AMD EPYC, Intel Xeon)."]}